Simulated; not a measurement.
{"series": "Core-level shifts of the host's atoms around a guest on a site of Ti next to Y on a site of Ti in anatase TiO₂", "what_changes": "the guest and the charge, and with them at times the shape or the kind of site", "about": "These values are gathered from the members' own records, and the series may have further members that aren't given here. A pair of members is compared in the methods that have both. The methods disagree on it if two put it in opposite orders, each by more than any stated margin, and it's otherwise too close to tell if one is within that margin. Signs are counted likewise. A percentage is null where the mean size is within the margin. Agreement between methods doesn't show that they're right.", "quantities": [{"quantity": "the O 1s shift of any O that is bonded to H, or else of the defect's own O, or else of the one whose bonds it changes most, or if our count of bonds finds none, of the one within 5.5 Å that has the largest initial-state shift, against its own site in the perfect crystal (or, if it's on none, the mean of the sites), in eV", "methods_and_checks": ["Each is a ΔSCF shift in VASP, with a whole core hole, on r²SCAN's structure in a cell of 162 sites, and is positive for a higher binding energy. A small v is a vacancy. This method missed its lab check: r²SCAN's shifts of hosts' atoms were a mean 56% off those measured for the same bonds at surfaces, at interfaces and in films, mostly too large at charged defects and too small at neutral ones, and its shifts of guests were 89% off. That of Si–H in silicon had the wrong sign, and no metal's line was checked."], "members": [{"member": "Al_Ti–Y_Ti(-2)", "note": "The O is on or near a site of its own, 1.9 Å from the nearest part of the defect, and has 1 Ti at 1.82 Å, 1 Al at 1.85 Å and 1 Y at 2.10 Å.", "r²SCAN": -0.31, "HSE06": -0.38, "PBEsol": -0.25}, {"member": "Al_Ti–Y_Ti(0)", "note": "The O is on or near a site of its own, 1.9 Å from the nearest part of the defect, and has 1 O at 1.50 Å, 1 Al at 1.90 Å, 1 Ti at 2.13 Å and 1 Y at 2.28 Å. With the hole the lowest empty level lies only 0.16 eV in PBEsol above the highest filled one, at this k-point. So some charge may have fallen towards that hole, or another final state may lie close by, and this shift is less sure.", "r²SCAN": 2.78, "HSE06": 2.94, "PBEsol": 2.62}, {"member": "Mg_Ti–Y_Ti(-1)", "note": "The O is on or near a site of its own, 2.0 Å from the nearest part of the defect, and has 1 O at 1.49 Å, 1 Mg at 1.98 Å, 1 Ti at 2.02 Å and 1 Y at 2.25 Å.", "r²SCAN": 2.4, "HSE06": 2.47, "PBEsol": 2.32}], "agreement": {"margin": 0.1, "all methods": {"on_each_member's_sign": {"agree": 3, "disagree": 0}, "on_each_pair's_order": {"agree": 3, "disagree": 0}}, "HSE06 against r²SCAN": {"on_each_member's_sign": {"agree": 3, "disagree": 0}, "on_each_pair's_order": {"agree": 3, "disagree": 0}, "mean_difference": 0.0533, "mean_absolute_difference_as_percent_of_the_mean_size": 5.5, "mean_absolute_difference_in_changes_between_members_as_percent_of_their_mean_size": 7.4}, "PBEsol against r²SCAN": {"on_each_member's_sign": {"agree": 3, "disagree": 0}, "on_each_pair's_order": {"agree": 3, "disagree": 0}, "mean_difference": -0.06, "mean_absolute_difference_as_percent_of_the_mean_size": 5.5, "mean_absolute_difference_in_changes_between_members_as_percent_of_their_mean_size": 7.1}}}]}